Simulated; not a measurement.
{"series": "Ordered monolayers: R–C≡CH → RCC* + ½ H₂; bare Mo(110); 4.09 molecules per nm²", "what_changes": "the tail", "about": "These values are gathered from the members' own records, and the series may have further members that aren't given here. A pair of members is compared in the methods that have both. The methods disagree on it if two put it in opposite orders, each by more than any stated margin, and it's otherwise too close to tell if one is within that margin. Signs are counted likewise. A percentage is null where the mean size is within the margin. Agreement between methods doesn't show that they're right.", "quantities": [{"quantity": "the energy of the equation, per molecule, in eV", "methods_and_checks": ["Plane-wave PAW DFT in VASP 6.6.1, at 0 K with no vibrations. rev-vdW-DF2 relaxed the structures, and r²SCAN+rVV10, optB88-vdW and BEEF-vdW are single points on those. These calculations missed our marks against measured monolayers, as their changes of work function are off by 69 to 87%, mostly too negative, and their energies are unchecked. A second, harder search of 55 random layers found a packing over 0.1 eV lower for 3 of them, by up to 0.3 eV (16%). It moved their changes of work function, which depend strongly on the packing, by about 0.14 eV (12%) on average, and by up to 1.6 eV."], "members": [{"member": "R = butyl", "rev-vdW-DF2": -3.63, "r²SCAN+rVV10": -3.88, "optB88-vdW": -3.56, "BEEF-vdW": -3.12}, {"member": "R = phenyl", "rev-vdW-DF2": -3.71, "r²SCAN+rVV10": -4.0, "optB88-vdW": -3.65, "BEEF-vdW": -3.15}, {"member": "R = octyl", "rev-vdW-DF2": -3.99, "r²SCAN+rVV10": -4.24, "optB88-vdW": -4.07, "BEEF-vdW": -3.48}, {"member": "R = dodecyl", "rev-vdW-DF2": -4.31, "r²SCAN+rVV10": -4.56, "optB88-vdW": -4.52, "BEEF-vdW": -3.72}, {"member": "R = octadecyl", "rev-vdW-DF2": -4.81, "r²SCAN+rVV10": -5.05, "optB88-vdW": -5.23, "BEEF-vdW": -4.2}], "agreement": {"margin": 0.1, "all methods": {"on_each_member's_sign": {"agree": 5, "disagree": 0}, "on_each_pair's_order": {"agree": 9, "disagree": 0, "too_close_to_tell": 1}}, "r²SCAN+rVV10 against rev-vdW-DF2": {"on_each_member's_sign": {"agree": 5, "disagree": 0}, "on_each_pair's_order": {"agree": 9, "disagree": 0, "too_close_to_tell": 1}, "mean_difference": -0.256, "mean_absolute_difference_as_percent_of_the_mean_size": 6.3, "mean_absolute_difference_in_changes_between_members_as_percent_of_their_mean_size": 3.4}, "optB88-vdW against rev-vdW-DF2": {"on_each_member's_sign": {"agree": 5, "disagree": 0}, "on_each_pair's_order": {"agree": 9, "disagree": 0, "too_close_to_tell": 1}, "mean_difference": -0.116, "mean_absolute_difference_as_percent_of_the_mean_size": 4.1, "mean_absolute_difference_in_changes_between_members_as_percent_of_their_mean_size": 42.2}, "BEEF-vdW against rev-vdW-DF2": {"on_each_member's_sign": {"agree": 5, "disagree": 0}, "on_each_pair's_order": {"agree": 9, "disagree": 0, "too_close_to_tell": 1}, "mean_difference": 0.556, "mean_absolute_difference_as_percent_of_the_mean_size": 13.6, "mean_absolute_difference_in_changes_between_members_as_percent_of_their_mean_size": 9.5}}}, {"quantity": "the change of work function, in eV", "methods_and_checks": ["Plane-wave PAW DFT in VASP 6.6.1, at 0 K with no vibrations. rev-vdW-DF2 relaxed the structures, and r²SCAN+rVV10, optB88-vdW and BEEF-vdW are single points on those. These calculations missed our marks against measured monolayers, as their changes of work function are off by 69 to 87%, mostly too negative, and their energies are unchecked. A second, harder search of 55 random layers found a packing over 0.1 eV lower for 3 of them, by up to 0.3 eV (16%). It moved their changes of work function, which depend strongly on the packing, by about 0.14 eV (12%) on average, and by up to 1.6 eV."], "members": [{"member": "R = butyl", "rev-vdW-DF2": -0.88, "r²SCAN+rVV10": -0.91, "optB88-vdW": -0.84, "BEEF-vdW": -0.72}, {"member": "R = phenyl", "rev-vdW-DF2": -0.78, "r²SCAN+rVV10": -0.8, "optB88-vdW": -0.73, "BEEF-vdW": -0.62}, {"member": "R = octyl", "rev-vdW-DF2": -0.86, "r²SCAN+rVV10": -0.89, "optB88-vdW": -0.82, "BEEF-vdW": -0.71}, {"member": "R = dodecyl", "rev-vdW-DF2": -0.86, "r²SCAN+rVV10": -0.88, "optB88-vdW": -0.81, "BEEF-vdW": -0.71}, {"member": "R = octadecyl", "rev-vdW-DF2": -0.89, "r²SCAN+rVV10": -0.93, "optB88-vdW": -0.86, "BEEF-vdW": -0.75}], "agreement": {"margin": 0.3, "all methods": {"on_each_member's_sign": {"agree": 5, "disagree": 0}, "on_each_pair's_order": {"agree": 0, "disagree": 0, "too_close_to_tell": 10}}, "r²SCAN+rVV10 against rev-vdW-DF2": {"on_each_member's_sign": {"agree": 5, "disagree": 0}, "on_each_pair's_order": {"agree": 0, "disagree": 0, "too_close_to_tell": 10}, "mean_difference": -0.028, "mean_absolute_difference_as_percent_of_the_mean_size": 3.3, "mean_absolute_difference_in_changes_between_members_as_percent_of_their_mean_size": null}, "optB88-vdW against rev-vdW-DF2": {"on_each_member's_sign": {"agree": 5, "disagree": 0}, "on_each_pair's_order": {"agree": 0, "disagree": 0, "too_close_to_tell": 10}, "mean_difference": 0.042, "mean_absolute_difference_as_percent_of_the_mean_size": 4.9, "mean_absolute_difference_in_changes_between_members_as_percent_of_their_mean_size": null}, "BEEF-vdW against rev-vdW-DF2": {"on_each_member's_sign": {"agree": 5, "disagree": 0}, "on_each_pair's_order": {"agree": 0, "disagree": 0, "too_close_to_tell": 10}, "mean_difference": 0.152, "mean_absolute_difference_as_percent_of_the_mean_size": 17.8, "mean_absolute_difference_in_changes_between_members_as_percent_of_their_mean_size": null}}}]}